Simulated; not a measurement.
{"series": "Local modes of N_i in zinc-blende GaAs, by charge", "what_changes": "the charge", "about": "These values are gathered from the members' own records, and the series may have further members that aren't given here. A pair of members is compared in the methods that have both. The methods disagree on it if two put it in opposite orders, each by more than any stated margin, and it's otherwise too close to tell if one is within that margin. Signs are counted likewise. A percentage is null where the mean size is within the margin. Agreement between methods doesn't show that they're right.", "quantities": [{"quantity": "the harmonic wavenumber of the highest local vibrational mode of the defect's light atoms and their neighbours, in cm⁻¹", "methods_and_checks": ["Plane-wave PAW DFT in VASP, by finite displacements, in cells of 64 to 224 sites. Each method relaxes the defect itself, on one fixed lattice. A mode counts as local only outside the host's phonon bands, so a defect with none may still vibrate faster than one whose mode lies in a gap between them. Another method's value is for the mode that is highest in r²SCAN, though it may not be that method's own highest. It's r²SCAN's value times their ratio, which may be from a smaller cell or fewer k-points. A small v is a vacancy. For modes of heavier atoms, r²SCAN passed a check against 45 measured lines in semiconductors, with none in an oxide. It found no mode for one. Its harmonic values of the rest were 2.0% off on average and 9% at worst, and its changes between defects in one host were 8% off, with the right sign in 269 of the 270 that were over 3%. HSE06 was about 2% off, and PBEsol and RPBE 3 to 4% too low."], "members": [{"member": "-1", "note": "In r²SCAN it lies 184% above the host's phonon bands. The light atom with the largest share is N (91%), which is nearest to As at 1.84 Å and Ga at 1.86 Å.", "r²SCAN": 810.0, "HSE06": 815.0, "PBEsol": 773.0, "RPBE": 761.0}, {"member": "0", "note": "In r²SCAN it lies 170% above the host's phonon bands. The light atom with the largest share is N (87%), which is nearest to As at 1.79 Å and Ga at 1.90 Å.", "r²SCAN": 769.0, "HSE06": 786.0, "PBEsol": 751.0, "RPBE": 743.0}, {"member": "+1", "note": "In r²SCAN it lies 144% above the host's phonon bands. The light atom with the largest share is N (88%), which is nearest to Ga at 1.86 Å and As at 1.90 Å. Its form may be metastable in r²SCAN.", "r²SCAN": 695.0, "HSE06": 721.0, "PBEsol": 667.0, "RPBE": 644.0}], "agreement": {"margin": 10.0, "all methods": {"on_each_member's_sign": {"agree": 3, "disagree": 0}, "on_each_pair's_order": {"agree": 3, "disagree": 0}}, "HSE06 against r²SCAN": {"on_each_member's_sign": {"agree": 3, "disagree": 0}, "on_each_pair's_order": {"agree": 3, "disagree": 0}, "mean_difference": 16.0, "mean_absolute_difference_as_percent_of_the_mean_size": 2.1, "mean_absolute_difference_in_changes_between_members_as_percent_of_their_mean_size": 18.3}, "PBEsol against r²SCAN": {"on_each_member's_sign": {"agree": 3, "disagree": 0}, "on_each_pair's_order": {"agree": 3, "disagree": 0}, "mean_difference": -27.7, "mean_absolute_difference_as_percent_of_the_mean_size": 3.6, "mean_absolute_difference_in_changes_between_members_as_percent_of_their_mean_size": 16.5}, "RPBE against r²SCAN": {"on_each_member's_sign": {"agree": 3, "disagree": 0}, "on_each_pair's_order": {"agree": 3, "disagree": 0}, "mean_difference": -42.0, "mean_absolute_difference_as_percent_of_the_mean_size": 5.5, "mean_absolute_difference_in_changes_between_members_as_percent_of_their_mean_size": 21.7}}}]}